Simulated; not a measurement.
{"material": "P4mm PbTiO₃(210) on P2₁2₁2₁ BeO₂H₂(011)", "family": "junctions of semiconductors and insulators", "design": {"substrate": "BeO2H2", "film": "PbTiO3", "fit": 1}, "method": "One abrupt interface between two stoichiometric slabs in vacuum, at 0 K, with the film strained to the substrate. Indices are on the axes of each space group's standard setting. Each crystal was relaxed beforehand in r²SCAN+rVV10 in VASP. The learned potential PET-MAD ranked its faces and endings, and with D3 chose the arrangement, and but for magnetic metals and some other magnets set the film's thinning and inner displacements and each slab's far face, which DFT holds as they are. r²SCAN+rVV10 in our DFT code (PAW, 480 eV, dipole correction) relaxed up to 6 Å on each side of the interface, and the same atoms of each slab alone, for up to three pairs of endings. The values are those of the pair with the highest work of separation less the cost of its two cuts, which is the potential's less what the bare slabs gain in DFT. Band edges are those of the unstrained bulk crystals in HSE06, plus any spin–orbit shift from r²SCAN in VASP, lined up by the atoms' potentials in each slab's middle, and followed to the interface along any field there.", "check_against_measurements": {"summary": "The valence offsets were compared with published measurements on 103 pairs, whatever face was measured, and the conduction offsets on 40, many of them derived from measured gaps. They were 0.91 and 0.93 eV off (root mean square). Half of the valence offsets were within 0.38 eV, but 19 missed by over 1 eV, and the worst by 3.9 eV. Sorted afterwards, those with a face that is said to be made neutral by a partly filled plane, or with a warning of a field, did no better than predicting no change, and those with a gap of over 6 eV were about 1.2 eV off. The work and the dipole are unchecked. About a fifth of the library was added after this comparison: most of its magnets, ordered alloys and semimetals, every crystal of over 24 atoms, and those with Pr, Nd or a noble gas.", "properties": {"valence offset": {"bar": "missed, with a mean error in a change of 0.92 eV, against a bar of 0.35 and 1.76 for predicting no change", "least_change_taken_as_resolved": "0.95 eV"}, "conduction offset": {"bar": "missed, with a mean error in a change of 0.70 eV, against a bar of 0.35 and 1.42 for predicting no change", "least_change_taken_as_resolved": "0.95 eV"}}}, "warnings": ["Nothing tests how far the two crystals would react in time, or whether this interface could be grown. Other faces, endings or oxygen contents can give very different values."], "caution": "Some of these results are doubtful; see the notes after them.", "substrate": {"formula": "BeO2H2", "space_group": "P2_12_12_1", "lattice_lengths_A": [4.432, 4.564, 6.957], "face": "(011)", "cells_in_the_ending": 1, "outer_planes_before_relaxing": "OH₂, H at 0.5 Å, BeO at 0.9 Å, BeO₂H at 1.3 Å", "on_the_relaxed_bare_face": "each element's outermost atom lies at a depth of 0.0 Å for H, 0.8 Å for O and 2.1 Å for Be", "hse06_gap_eV": 7.6, "r2scan_rvv10_gap_without_spin_orbit_coupling_eV": 6.24, "spin_orbit_coupling_included": false, "bare_ionisation_energy_eV": 7.91, "bare_electron_affinity_eV": 0.3}, "film": {"formula": "PbTiO3", "space_group": "P4mm", "lattice_lengths_A": [3.895, 3.895, 4.133], "face": "(210)", "cells_in_the_ending": 1, "outer_planes_before_relaxing": "TiO₂, PbO at 0.9 Å, TiO₂ at 1.7 Å, PbO at 2.6 Å", "on_the_relaxed_bare_face": "each element's outermost atom lies at a depth of 0.0 Å for O, 0.6 Å for Ti and 1.2 Å for Pb", "note": "The lattice lengths are the unstrained crystal's, and the bare levels the strained film's.", "hse06_gap_eV": 2.86, "r2scan_rvv10_gap_without_spin_orbit_coupling_eV": 2.0, "spin_orbit_coupling_included": true, "bare_ionisation_energy_eV": 6.25, "bare_electron_affinity_eV": 3.39}, "fit": "2 cells of PbTiO₃(210) on 2 of BeO₂H₂(011), with [001] along [01-1], in 73.8 Å² and 270 atoms; the film is strained by +1.8% and +0.7% in the plane and −0.4% along its normal", "values": {"valence_offset_eV": 1.68, "conduction_offset_eV": -3.07, "work_of_separation_J_per_m2": 1.11, "shortest_distance_across_A": 1.56, "interface_dipole_eV": 0.02, "alignment": "straddling (type I), with the lower conduction edge in PbTiO₃ and the higher valence edge in PbTiO₃"}, "standard_errors": {}, "definitions": {"valence_offset_eV": "The film's valence edge less the substrate's.", "conduction_offset_eV": "The film's conduction edge less the substrate's.", "work_of_separation_J_per_m2": "The energy to part the interface into two relaxed slabs, with the film still strained.", "shortest_distance_across_A": "The shortest distance between an atom of the substrate and one of the film.", "interface_dipole_eV": "How far joining raises the film's levels against the substrate's, from where a common vacuum level puts them."}, "search": ["the learned potential PET-MAD, with D3's dispersion, relaxed 64 placings of 2 pairs of endings, and has a work of separation of 1.09 J/m² for this one", "BeO₂H₂ ends, before relaxing and in one cell of its face, in OH₂, H at 0.5 Å, BeO at 0.9 Å, BeO₂H at 1.3 Å", "PbTiO₃ ends, before relaxing and in one cell of its face, in TiO₂, PbO at 0.9 Å, TiO₂ at 1.7 Å, PbO at 2.6 Å"], "other_endings": ["in the same DFT with PbTiO₃ ending in PbO, TiO₂ at 0.9 Å, PbO at 1.7 Å, TiO₂ at 2.6 Å, which ranks 0.41 J/m² behind: valence offset +2.41 eV, conduction offset −2.34 eV, dipole +0.65 eV and work of separation 0.71 J/m², with a bare ionisation energy of 6.15 eV for PbTiO₃ and O–H nearest across (its joined cell's furthest atom, of Pb, moved 0.71 Å; less sure, for a field in a slab and a rearranged bare slab)"], "bonding": "shortest distance across 1.56 Å (O–H, the film's atom first); contacts within 1.17 times their covalent radii and 0.7 Å of both atoms' shortest: O–Be 2.7 per nm² at 1.65–1.67 Å, Ti–O 2.7 per nm² at 2.11–2.14 Å, Pb–O 1.4 per nm² at 2.47 Å", "structure": {"cell_A": [[0.0, 8.321, 0.0], [-8.864, 0.0, 0.0], [0.0, 0.0, 48.0]], "symbols": "O H H H O Be O O Be H H Be O O Be O H H H O O H H H O Be O O Be H H Be O O Be O H H H O O H H H O Be O O Be H H Be O O Be O H H H O O H H H O Be O O Be H H Be O O Be O H H H O O H H H O Be O O Be H H Be O O Be O H H H O O H H H O Be O O Be H H Be O O Be O H H H O O H H H O Be O O Be H H Be O O Be O H H H O O H H H O Be O O Be H H Be O O Be O H H H O Pb O Ti O O Pb O Ti O O Pb O Ti O O Pb O Ti O O Pb O Ti O O Pb O Ti O O Pb O Ti O O Pb O Ti O O Pb O Ti O O Pb O Ti O O Pb O Ti O O Pb O Ti O O Pb O Ti O O Pb O Ti O O Pb O Ti O O Pb O Ti O O Pb O Ti O O Pb O Ti O O Pb O Ti O O Pb O Ti O O Pb O Ti O O Pb O Ti O O", "substrate_atoms": 160, "positions_from_the_learned_potential_A": [[-1.5, 5.41, 7.03], [-3.43, 7.43, 6.99], [-0.68, 5.88, 6.85], [-1.13, 4.27, 7.54], [-3.5, 7.04, 7.86], [-4.53, 2.15, 8.39], [-0.71, 0.74, 8.23], [-0.9, 3.42, 8.23], [-2.32, 5.99, 8.28], [-1.67, 0.78, 8.13], [-3.89, 4.51, 8.76], [-0.11, 7.71, 8.92], [-3.14, 2.13, 9.06], [-3.0, 4.76, 9.09], [-2.12, 3.4, 9.29], [-1.34, 6.76, 9.35], [-3.12, 1.38, 9.67], [-2.78, 7.65, 10.15], [-1.15, 6.35, 10.21], [-3.66, 8.05, 10.27], [-1.51, 3.2, 10.8], [-3.41, 4.87, 10.82], [-0.62, 3.58, 10.93], [-1.02, 1.53, 11.36], [-3.61, 4.48, 11.69], [-4.27, 7.93, 11.78], [-0.74, 6.57, 12.03], [-0.82, 0.88, 12.06], [-2.37, 3.52, 12.16], [-1.63, 6.86, 12.31], [-3.85, 1.91, 12.59], [-0.16, 5.24, 12.75], [-3.04, 7.88, 12.84], [-2.96, 2.2, 12.88], [-2.06, 0.83, 13.12], [-1.4, 4.29, 13.21], [-3.24, 7.24, 13.55], [-2.8, 5.18, 13.95], [-1.19, 3.9, 14.09], [-3.69, 5.56, 14.1], [-1.48, 0.7, 14.63], [-3.41, 2.36, 14.64], [-0.58, 1.08, 14.78], [-1.02, 7.34, 15.17], [-3.61, 1.97, 15.51], [-4.27, 5.42, 15.6], [-0.74, 4.06, 15.84], [-0.82, 6.7, 15.88], [-2.37, 1.02, 15.97], [-1.63, 4.35, 16.13], [-3.85, 7.73, 16.41], [-0.16, 2.74, 16.57], [-3.04, 5.38, 16.66], [-2.96, 8.01, 16.69], [-2.06, 6.65, 16.94], [-1.4, 1.78, 17.03], [-3.22, 4.74, 17.37], [-2.79, 2.67, 17.75], [-1.21, 1.43, 17.92], [-3.68, 3.03, 17.91], [-1.52, 6.42, 18.45], [-3.4, 8.17, 18.59], [-0.62, 6.7, 18.6], [-1.14, 4.77, 19.35], [-3.59, 7.71, 19.44], [-4.29, 2.92, 19.39], [-0.78, 1.59, 19.65], [-0.91, 4.15, 20.06], [-2.3, 6.78, 19.86], [-1.65, 1.84, 19.99], [-3.84, 5.29, 20.51], [-0.08, 0.29, 20.28], [-3.16, 2.91, 20.57], [-2.95, 5.56, 20.8], [-2.16, 4.1, 21.12], [-1.11, 7.44, 20.66], [-3.39, 2.14, 21.14], [-2.96, 0.18, 21.94], [-1.27, 7.45, 21.63], [-3.82, 0.62, 21.76], [-5.94, 5.41, 7.03], [-7.87, 7.43, 6.99], [-5.12, 5.88, 6.85], [-5.56, 4.27, 7.54], [-7.93, 7.04, 7.86], [-0.1, 2.15, 8.39], [-5.14, 0.74, 8.23], [-5.33, 3.42, 8.23], [-6.75, 5.99, 8.28], [-6.1, 0.78, 8.13], [-8.32, 4.51, 8.76], [-4.54, 7.71, 8.92], [-7.57, 2.13, 9.06], [-7.44, 4.76, 9.09], [-6.55, 3.4, 9.29], [-5.77, 6.76, 9.35], [-7.55, 1.38, 9.67], [-7.22, 7.65, 10.15], [-5.58, 6.35, 10.21], [-8.1, 8.05, 10.27], [-5.94, 3.2, 10.8], [-7.85, 4.87, 10.82], [-5.05, 3.58, 10.93], [-5.46, 1.53, 11.36], [-8.04, 4.48, 11.69], [-8.71, 7.93, 11.78], [-5.17, 6.57, 12.03], [-5.25, 0.88, 12.06], [-6.81, 3.52, 12.16], [-6.06, 6.86, 12.31], [-8.28, 1.91, 12.59], [-4.59, 5.24, 12.75], [-7.47, 7.88, 12.84], [-7.39, 2.2, 12.88], [-6.49, 0.83, 13.12], [-5.83, 4.29, 13.21], [-7.67, 7.24, 13.55], [-7.23, 5.18, 13.95], [-5.62, 3.9, 14.09], [-8.12, 5.56, 14.1], [-5.91, 0.7, 14.63], [-7.84, 2.36, 14.64], [-5.02, 1.08, 14.78], [-5.46, 7.34, 15.17], [-8.04, 1.97, 15.51], [-8.71, 5.42, 15.6], [-5.17, 4.06, 15.84], [-5.25, 6.7, 15.88], [-6.81, 1.02, 15.97], [-6.06, 4.35, 16.13], [-8.28, 7.73, 16.41], [-4.59, 2.74, 16.57], [-7.47, 5.38, 16.66], [-7.39, 8.01, 16.69], [-6.49, 6.65, 16.94], [-5.83, 1.78, 17.03], [-7.72, 4.81, 17.42], [-7.32, 2.81, 17.88], [-5.64, 1.36, 17.88], [-8.23, 3.13, 17.98], [-5.84, 6.62, 18.42], [-7.78, 0.0, 18.3], [-4.94, 6.97, 18.55], [-5.34, 4.82, 18.78], [-7.85, 8.09, 19.25], [-8.76, 3.0, 19.55], [-5.16, 1.49, 19.67], [-5.29, 4.17, 19.5], [-6.84, 6.94, 19.64], [-6.03, 1.81, 19.95], [-8.37, 5.49, 20.37], [-4.56, 0.2, 20.44], [-7.43, 3.0, 20.54], [-7.48, 5.56, 20.0], [-6.53, 4.37, 20.49], [-5.89, 7.47, 21.06], [-7.61, 2.23, 21.12], [-8.76, 0.89, 22.31], [-5.65, 6.55, 21.36], [-8.1, 0.74, 21.62], [-3.71, 6.05, 40.72], [-7.62, 3.77, 41.15], [-6.33, 4.08, 39.98], [-6.03, 5.9, 40.09], [-1.83, 3.71, 40.14], [-8.86, 6.49, 39.93], [-4.41, 3.77, 39.61], [-2.62, 4.0, 38.53], [-2.86, 5.83, 38.56], [-7.24, 3.74, 38.42], [-5.38, 6.24, 37.42], [-1.04, 3.74, 37.51], [-8.12, 4.06, 36.72], [-8.12, 5.81, 36.67], [-3.75, 3.7, 36.74], [-1.8, 6.28, 35.85], [-6.35, 3.71, 35.85], [-4.49, 4.04, 34.98], [-4.62, 5.8, 34.99], [-0.15, 3.7, 34.99], [-7.12, 6.28, 34.12], [-2.81, 3.71, 34.12], [-0.95, 4.04, 33.25], [-1.07, 5.8, 33.25], [-5.47, 3.7, 33.26], [-3.57, 6.28, 32.38], [-8.13, 3.71, 32.38], [-6.26, 4.04, 31.51], [-6.39, 5.8, 31.52], [-1.93, 3.7, 31.52], [-0.03, 6.28, 30.65], [-4.58, 3.71, 30.65], [-2.72, 4.04, 29.78], [-2.85, 5.8, 29.78], [-7.24, 3.7, 29.79], [-5.35, 6.28, 28.91], [-1.03, 3.71, 28.91], [-8.04, 4.04, 28.04], [-8.16, 5.8, 28.05], [-3.7, 3.7, 28.05], [-1.73, 6.2, 27.14], [-6.31, 3.7, 27.18], [-4.46, 4.11, 26.32], [-4.53, 5.88, 26.33], [-0.08, 3.64, 26.36], [-7.21, 6.31, 25.45], [-2.77, 3.74, 25.48], [-1.02, 4.01, 24.36], [-1.07, 5.77, 24.67], [-5.35, 3.86, 24.59], [-3.29, 6.11, 23.49], [-8.09, 3.83, 23.76], [-6.4, 3.67, 23.13], [-5.91, 4.87, 21.94], [-1.91, 3.92, 22.76], [-3.71, 1.89, 40.72], [-7.62, 7.93, 41.15], [-6.33, 8.24, 39.98], [-6.03, 1.74, 40.09], [-1.83, 7.87, 40.14], [-8.86, 2.33, 39.93], [-4.41, 7.93, 39.61], [-2.62, 8.16, 38.53], [-2.86, 1.67, 38.56], [-7.24, 7.9, 38.42], [-5.38, 2.08, 37.42], [-1.04, 7.9, 37.51], [-8.12, 8.22, 36.72], [-8.12, 1.65, 36.67], [-3.75, 7.86, 36.74], [-1.8, 2.12, 35.85], [-6.35, 7.87, 35.85], [-4.49, 8.2, 34.98], [-4.62, 1.64, 34.99], [-0.15, 7.86, 34.99], [-7.12, 2.12, 34.12], [-2.81, 7.87, 34.12], [-0.95, 8.2, 33.25], [-1.07, 1.64, 33.25], [-5.47, 7.86, 33.26], [-3.57, 2.12, 32.38], [-8.13, 7.87, 32.38], [-6.26, 8.2, 31.51], [-6.39, 1.64, 31.52], [-1.93, 7.86, 31.52], [-0.03, 2.12, 30.65], [-4.58, 7.87, 30.65], [-2.72, 8.2, 29.78], [-2.85, 1.64, 29.78], [-7.24, 7.86, 29.79], [-5.35, 2.12, 28.91], [-1.03, 7.87, 28.91], [-8.04, 8.2, 28.04], [-8.16, 1.64, 28.05], [-3.7, 7.86, 28.05], [-1.82, 2.17, 27.16], [-6.36, 7.88, 27.08], [-4.42, 8.09, 26.32], [-4.57, 1.55, 26.18], [-0.12, 7.81, 26.37], [-7.31, 2.08, 25.69], [-2.76, 7.89, 25.48], [-0.95, 8.21, 24.57], [-1.02, 1.69, 24.61], [-5.38, 7.77, 24.18], [-3.54, 1.92, 23.9], [-7.96, 7.96, 23.9], [-6.49, 0.09, 22.87], [-6.05, 1.84, 22.91], [-1.81, 7.84, 23.04]], "relaxed_positions_A": [[-1.5, 5.41, 7.03], [-3.43, 7.43, 6.99], [-0.68, 5.88, 6.85], [-1.13, 4.27, 7.54], [-3.5, 7.04, 7.86], [-4.53, 2.15, 8.39], [-0.71, 0.74, 8.23], [-0.9, 3.42, 8.23], [-2.32, 5.99, 8.28], [-1.67, 0.78, 8.13], [-3.89, 4.51, 8.76], [-0.11, 7.71, 8.92], [-3.14, 2.13, 9.06], [-3.0, 4.76, 9.09], [-2.12, 3.4, 9.29], [-1.34, 6.76, 9.35], [-3.12, 1.38, 9.67], [-2.78, 7.65, 10.15], [-1.15, 6.35, 10.21], [-3.66, 8.05, 10.27], [-1.51, 3.2, 10.8], [-3.41, 4.87, 10.82], [-0.62, 3.58, 10.93], [-1.02, 1.53, 11.36], [-3.61, 4.48, 11.69], [-4.27, 7.93, 11.78], [-0.74, 6.57, 12.03], [-0.82, 0.88, 12.06], [-2.37, 3.52, 12.16], [-1.63, 6.86, 12.31], [-3.85, 1.91, 12.59], [-0.16, 5.24, 12.75], [-3.04, 7.88, 12.84], [-2.96, 2.2, 12.88], [-2.06, 0.83, 13.12], [-1.4, 4.29, 13.21], [-3.24, 7.24, 13.55], [-2.8, 5.18, 13.95], [-1.19, 3.9, 14.09], [-3.69, 5.56, 14.1], [-1.48, 0.7, 14.63], [-3.41, 2.36, 14.64], [-0.58, 1.08, 14.78], [-1.02, 7.34, 15.17], [-3.61, 1.97, 15.51], [-4.27, 5.42, 15.6], [-0.74, 4.06, 15.84], [-0.82, 6.7, 15.88], [-2.37, 1.02, 15.97], [-1.63, 4.35, 16.13], [-3.85, 7.73, 16.41], [-0.16, 2.74, 16.57], [-3.04, 5.38, 16.66], [-2.96, 8.01, 16.69], [-2.06, 6.65, 16.94], [-1.4, 1.78, 17.03], [-3.22, 4.73, 17.36], [-2.79, 2.64, 17.75], [-1.2, 1.43, 17.92], [-3.68, 3.02, 17.91], [-1.51, 6.41, 18.45], [-3.39, 8.14, 18.54], [-0.6, 6.72, 18.57], [-1.15, 4.79, 19.34], [-3.59, 7.72, 19.4], [-4.28, 2.93, 19.4], [-0.77, 1.63, 19.68], [-0.9, 4.19, 20.06], [-2.3, 6.8, 19.85], [-1.65, 1.88, 20.01], [-3.84, 5.3, 20.5], [-0.09, 0.3, 20.3], [-3.15, 2.94, 20.57], [-2.96, 5.58, 20.8], [-2.16, 4.12, 21.12], [-1.13, 7.47, 20.67], [-3.32, 2.15, 21.13], [-2.91, 0.14, 21.9], [-1.26, 7.45, 21.65], [-3.72, 0.63, 21.71], [-5.94, 5.41, 7.03], [-7.87, 7.43, 6.99], [-5.12, 5.88, 6.85], [-5.56, 4.27, 7.54], [-7.93, 7.04, 7.86], [-0.1, 2.15, 8.39], [-5.14, 0.74, 8.23], [-5.33, 3.42, 8.23], [-6.75, 5.99, 8.28], [-6.1, 0.78, 8.13], [-8.32, 4.51, 8.76], [-4.54, 7.71, 8.92], [-7.57, 2.13, 9.06], [-7.44, 4.76, 9.09], [-6.55, 3.4, 9.29], [-5.77, 6.76, 9.35], [-7.55, 1.38, 9.67], [-7.22, 7.65, 10.15], [-5.58, 6.35, 10.21], [-8.1, 8.05, 10.27], [-5.94, 3.2, 10.8], [-7.85, 4.87, 10.82], [-5.05, 3.58, 10.93], [-5.46, 1.53, 11.36], [-8.04, 4.48, 11.69], [-8.71, 7.93, 11.78], [-5.17, 6.57, 12.03], [-5.25, 0.88, 12.06], [-6.81, 3.52, 12.16], [-6.06, 6.86, 12.31], [-8.28, 1.91, 12.59], [-4.59, 5.24, 12.75], [-7.47, 7.88, 12.84], [-7.39, 2.2, 12.88], [-6.49, 0.83, 13.12], [-5.83, 4.29, 13.21], [-7.67, 7.24, 13.55], [-7.23, 5.18, 13.95], [-5.62, 3.9, 14.09], [-8.12, 5.56, 14.1], [-5.91, 0.7, 14.63], [-7.84, 2.36, 14.64], [-5.02, 1.08, 14.78], [-5.46, 7.34, 15.17], [-8.04, 1.97, 15.51], [-8.71, 5.42, 15.6], [-5.17, 4.06, 15.84], [-5.25, 6.7, 15.88], [-6.81, 1.02, 15.97], [-6.06, 4.35, 16.13], [-8.28, 7.73, 16.41], [-4.59, 2.74, 16.57], [-7.47, 5.38, 16.66], [-7.39, 8.01, 16.69], [-6.49, 6.65, 16.94], [-5.83, 1.78, 17.03], [-7.71, 4.79, 17.4], [-7.31, 2.8, 17.9], [-5.63, 1.38, 17.89], [-8.22, 3.13, 17.99], [-5.86, 6.62, 18.42], [-7.77, 0.02, 18.34], [-4.96, 6.97, 18.54], [-5.36, 4.84, 18.79], [-7.85, 8.1, 19.29], [-8.76, 3.02, 19.55], [-5.16, 1.5, 19.67], [-5.29, 4.19, 19.51], [-6.85, 6.96, 19.66], [-6.04, 1.8, 19.95], [-8.38, 5.48, 20.38], [-4.52, 0.23, 20.42], [-7.44, 3.01, 20.56], [-7.47, 5.58, 20.06], [-6.53, 4.37, 20.52], [-5.86, 7.49, 21.08], [-7.57, 2.22, 21.13], [-8.78, 1.02, 22.31], [-5.6, 6.58, 21.38], [-8.13, 0.73, 21.66], [-3.73, 6.0, 40.72], [-7.64, 3.73, 41.15], [-6.35, 4.03, 39.98], [-6.05, 5.85, 40.09], [-1.85, 3.66, 40.14], [-8.88, 6.44, 39.93], [-4.43, 3.72, 39.61], [-2.64, 3.95, 38.53], [-2.88, 5.78, 38.56], [-7.26, 3.69, 38.42], [-5.4, 6.19, 37.42], [-1.06, 3.69, 37.51], [-8.14, 4.01, 36.72], [-8.14, 5.76, 36.67], [-3.77, 3.65, 36.74], [-1.82, 6.24, 35.85], [-6.37, 3.66, 35.85], [-4.51, 3.99, 34.98], [-4.64, 5.75, 34.99], [-0.17, 3.65, 34.99], [-7.14, 6.24, 34.12], [-2.83, 3.66, 34.12], [-0.97, 3.99, 33.25], [-1.09, 5.75, 33.25], [-5.49, 3.65, 33.26], [-3.59, 6.24, 32.38], [-8.15, 3.66, 32.38], [-6.28, 3.99, 31.51], [-6.41, 5.75, 31.52], [-1.95, 3.65, 31.52], [-0.05, 6.24, 30.65], [-4.6, 3.66, 30.65], [-2.74, 3.99, 29.78], [-2.87, 5.75, 29.78], [-7.26, 3.65, 29.79], [-5.37, 6.24, 28.91], [-1.05, 3.66, 28.91], [-8.06, 3.99, 28.04], [-8.18, 5.75, 28.05], [-3.72, 3.65, 28.05], [-1.79, 6.17, 27.14], [-6.32, 3.66, 27.18], [-4.47, 4.06, 26.31], [-4.55, 5.83, 26.32], [-0.1, 3.6, 26.36], [-7.27, 6.23, 25.47], [-2.77, 3.71, 25.49], [-1.04, 3.97, 24.39], [-1.04, 5.74, 24.72], [-5.37, 3.81, 24.6], [-3.3, 6.04, 23.46], [-8.1, 3.78, 23.77], [-6.42, 3.61, 23.14], [-5.86, 4.81, 21.97], [-1.92, 3.95, 22.77], [-3.73, 1.84, 40.72], [-7.64, 7.89, 41.15], [-6.35, 8.19, 39.98], [-6.05, 1.69, 40.09], [-1.85, 7.82, 40.14], [-8.88, 2.28, 39.93], [-4.43, 7.88, 39.61], [-2.64, 8.11, 38.53], [-2.88, 1.62, 38.56], [-7.26, 7.85, 38.42], [-5.4, 2.03, 37.42], [-1.06, 7.86, 37.51], [-8.14, 8.17, 36.72], [-8.14, 1.6, 36.67], [-3.77, 7.81, 36.74], [-1.82, 2.08, 35.85], [-6.37, 7.82, 35.85], [-4.51, 8.15, 34.98], [-4.64, 1.59, 34.99], [-0.17, 7.81, 34.99], [-7.14, 2.08, 34.12], [-2.83, 7.82, 34.12], [-0.97, 8.15, 33.25], [-1.09, 1.59, 33.25], [-5.49, 7.81, 33.26], [-3.59, 2.08, 32.38], [-8.15, 7.82, 32.38], [-6.28, 8.15, 31.51], [-6.41, 1.59, 31.52], [-1.95, 7.81, 31.52], [-0.05, 2.08, 30.65], [-4.6, 7.82, 30.65], [-2.74, 8.15, 29.78], [-2.87, 1.59, 29.78], [-7.26, 7.81, 29.79], [-5.37, 2.08, 28.91], [-1.05, 7.82, 28.91], [-8.06, 8.15, 28.04], [-8.18, 1.59, 28.05], [-3.72, 7.81, 28.05], [-1.85, 2.11, 27.16], [-6.38, 7.83, 27.09], [-4.46, 8.05, 26.31], [-4.6, 1.52, 26.21], [-0.13, 7.77, 26.38], [-7.32, 2.02, 25.69], [-2.77, 7.88, 25.51], [-0.98, 8.16, 24.57], [-1.02, 1.65, 24.57], [-5.36, 7.79, 24.2], [-3.58, 1.81, 23.88], [-7.97, 7.9, 23.92], [-6.52, 0.03, 22.89], [-6.04, 1.79, 22.89], [-1.85, 7.75, 23.06]], "largest_force_eV_per_A": 0.066}, "notes_on_the_results": {"warnings": ["The slab of PbTiO₃ carries a field, by which its levels are put 0.23 eV lower at the interface than in its middle. The values are less sure for that.", "The joined cell has rearranged, moving an atom of H in BeO₂H₂ by 1.9 Å and an atom of O in PbTiO₃ by 1.4 Å, and another search could end elsewhere.", "Alone, the slab of BeO₂H₂ has rearranged, moving an atom of H by 1.7 Å, much as in the joined cell. Its bare levels are that slab's, and the work is measured against it."]}, "run_times": ["structure search with the learned potential PET-MAD and D3 (270 atoms): 1,380 s on 16 vCPUs (Intel Xeon).", "r²SCAN+rVV10 potentials and edges of a bulk crystal in our DFT code, 2 runs (5 to 20 atoms): 4 to 7 s each on 16 vCPUs (AMD EPYC).", "HSE06 band edges of a bulk crystal in our DFT code, 2 runs (5 to 20 atoms): 10 to 13 s each on 16 vCPUs (AMD EPYC, Intel Xeon).", "r²SCAN+rVV10 relaxation of a slab in our DFT code, 5 runs (110 to 270 atoms): 130 to 794 s each on 16 vCPUs (Intel Xeon).", "r²SCAN+rVV10 single point of a slab in our DFT code, 5 runs (110 to 270 atoms): 137 to 734 s each on 16 vCPUs (Intel Xeon)."]}